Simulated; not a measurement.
{"property": "nucleation of a metal on a surface: a small cluster, flat against heaped", "metal": "In", "atoms": 6, "substrate": "graphene", "series": ["In clusters on graphene, by the number of atoms", "Clusters of 6 atoms on graphene, by the metal", "Clusters of 6 In atoms, by the substrate"], "slab": "It's one free-standing layer. Its cell has 50 atoms.", "method": "Plane-wave PAW DFT, with a dipole correction, a 4×4 k-mesh and 0.05 eV of Gaussian smearing, from which the energies are extrapolated to none. r²SCAN+rVV10 (cutoff 450 eV) chose the structures. PBEsol (420 eV) and rev-vdW-DF2 (420 eV) relaxed those again wherever they give a value, with no wider search. Each of these has its own lattice constant. In the DFT code each final energy had a search for lower electronic states with collinear spins, which doesn't try every magnetic order. There is no spin–orbit, zero-point or thermal term, and no vibrations were calculated. The free atom is in each method's lowest state, which needn't be the real atom's.", "search": "The learned potentials PET-MAD-S v1.6.0 and PET-OMat-S v1.0.0 (with D3) and a third one relaxed 510 random, grown and altered starts, and any that split or came within 4.3 Å of its periodic image was dropped. r²SCAN+rVV10 at 450 eV on a 2×2 k-mesh shifted off Γ began to relax 22 of their low structures, and went on with 8, of which 4 had the full settings. A potential also chose some of the relaxations' steps, but every structure here ends on DFT's own forces (at most 0.06 eV/Å, or 0.08 in the other relaxed methods).", "definitions": "A cluster is heaped if an atom sits on top of others, or stands over 1.2 Å above one and clearly further from the slab, so an upright one counts. Any other is called flat, and can be tilted, puckered or even three-dimensional. Either may be a saddle. One under which a bond of the slab has parted counts apart, as reacted. Reactions, alloying and defects weren't searched for. But for their difference, the energies are of the lower of flat and heaped, and a positive binding is a gain.", "known_errors": "This method missed our own marks against measurements. In r²SCAN+rVV10, dimers' binding on metals had a median error of 47% (0.09 eV; always guessing the measured median gives 34%), too strong in 6 of 14, with the right sign in 10 of 11 changes over 0.1 eV. Lone atoms' binding, nearly all on metals, had a median error of 26% (0.53 eV; always guessing the measured median gives 15%), too strong in 21 of 26, with the right sign in 48 of 62 changes over 0.1 eV. Whether the flat cluster of six is the lower gave the observed wetting in 50 of 59 pairs, and wrongly said 'wets' in 9 and 'does not wet' in 0, while guessing that metals alone are wetted gets 50. No nitride, silica or passivated face was among these. A search of twice the effort from another seed, on 25 random pairs of this sort, ended over 0.1 eV lower for 8 of 129 structures and as much higher for 1 (by at most 1.2 eV, or 11% of that one's binding against free atoms). It found 6 forms that the first hadn't, and missed 3. With a denser mesh (and a metal one layer thicker) or a wider sheet, the binding per atom of 12 clusters of four against free atoms moved by at most 0.09 eV (2%). Heaped less flat moved by at most 0.11 eV (10% of its mean size), but for one case whose new search missed the lowest heap, by 2.0 eV.", "energies_eV": {"heaped less flat, for the whole cluster (positive if flat is lower)": {"r²SCAN+rVV10": -0.29, "PBEsol": -0.39, "rev-vdW-DF2": -0.13}, "binding per atom, against lone adatoms": {"r²SCAN+rVV10": 0.86, "PBEsol": 0.8, "rev-vdW-DF2": 0.72}, "binding of the last atom, against a lone adatom": {"r²SCAN+rVV10": 1.68, "PBEsol": 1.68, "rev-vdW-DF2": 1.41}, "binding per atom, against free atoms": {"r²SCAN+rVV10": 1.72, "PBEsol": 1.76, "rev-vdW-DF2": 1.62}, "binding against two clusters, of 4 and 2 atoms": {"r²SCAN+rVV10": 2.31, "PBEsol": 2.55, "rev-vdW-DF2": 1.98}, "binding against two clusters, of 3 and 3 atoms": {"r²SCAN+rVV10": 2.89, "PBEsol": 3.22, "rev-vdW-DF2": 2.6}}, "agreement_on_the_sign": {"heaped less flat, for the whole cluster (positive if flat is lower)": "all 3 methods agree", "binding per atom, against lone adatoms": "all 3 methods agree"}, "structures_in_r²SCAN+rVV10": {"surface_cell_ang": [[12.27, 0.0], [6.14, 10.63]], "flat": {"shape": "planar", "raised_atoms": 0, "distances_between_neighbours_ang": [2.82, 2.82, 2.85, 2.86, 2.86, 2.92, 2.92, 3.89, 3.9], "each_atom's_nearest_in_the_slab_ang": ["C 3.95", "C 3.65", "C 3.91", "C 3.55", "C 3.57", "C 3.67"], "heights_over_the_clean_slab's_highest_atom_but_H_ang": [3.85, 3.48, 3.85, 3.46, 3.45, 3.48], "largest_move_of_a_slab_atom_but_H_ang": 0.03, "bader_charge_e": 0.19, "atoms'_Hirshfeld_moments_muB": [0.0, 0.0, 0.0, 0.0, 0.0, 0.0], "moment_of_the_cell_muB": 0.0, "work_function_eV": 4.28, "binding_within_the_cluster_lifted_off_and_frozen_eV": 9.05, "binding_of_that_frozen_cluster_to_the_slab_eV": 0.98, "distance_to_its_periodic_image_ang": 5.9, "atoms_from_its_middle_ang": ["In -1.40 0.21 0.26", "In 0.83 -2.95 -0.11", "In 1.42 -0.21 0.25", "In -2.06 -2.55 -0.14", "In 2.05 2.55 -0.15", "In -0.84 2.95 -0.12"], "nearest_slab_atoms_ang": ["C -1.82 -1.86 -3.62", "C 1.86 1.68 -3.61", "C -3.05 -2.57 -3.60", "C 3.09 2.39 -3.59", "C 1.86 -2.57 -3.60", "C -1.82 2.39 -3.61", "C 0.63 -1.86 -3.62", "C -1.82 3.81 -3.60", "C -0.59 1.68 -3.62", "C 0.63 2.39 -3.62", "C 1.86 -3.99 -3.59", "C -0.59 -2.57 -3.62", "C 3.09 3.81 -3.59", "C -0.59 4.52 -3.60", "C -3.05 -3.99 -3.60", "C 0.63 3.81 -3.61", "C 0.63 -4.70 -3.60", "C 1.86 0.26 -3.60", "C -0.59 -3.99 -3.61", "C -1.82 -0.44 -3.62", "C 0.63 -0.44 -3.62", "C -0.59 0.26 -3.63", "C 1.86 4.52 -3.60"]}, "heaped": {"shape": "three-dimensional", "raised_atoms": 2, "distances_between_neighbours_ang": [2.87, 2.87, 2.88, 3.0, 3.0, 3.01, 3.01, 3.01, 3.03], "each_atom's_nearest_in_the_slab_ang": ["C 6.24", "C 6.27", "C 3.79", "C 3.62", "C 3.72", "C 3.69"], "heights_over_the_clean_slab's_highest_atom_but_H_ang": [6.15, 6.23, 3.59, 3.54, 3.67, 3.58], "largest_move_of_a_slab_atom_but_H_ang": 0.04, "bader_charge_e": 0.1, "atoms'_Hirshfeld_moments_muB": [0.4, 0.4, 0.3, 0.3, 0.3, 0.3], "moment_of_the_cell_muB": 2.0, "work_function_eV": 4.27, "binding_within_the_cluster_lifted_off_and_frozen_eV": 9.64, "binding_of_that_frozen_cluster_to_the_slab_eV": 0.68, "distance_to_its_periodic_image_ang": 8.2, "atoms_from_its_middle_ang": ["In 0.84 -1.22 1.69", "In -0.84 1.11 1.77", "In -2.05 0.34 -0.87", "In -0.42 -2.02 -0.92", "In 0.41 2.07 -0.79", "In 2.06 -0.28 -0.88"], "nearest_slab_atoms_ang": ["C 0.09 -2.37 -4.48", "C 2.54 -0.95 -4.48", "C 1.32 -0.24 -4.50", "C 0.09 1.88 -4.49", "C 0.09 -0.95 -4.50", "C -1.14 -3.08 -4.47", "C -1.14 -0.24 -4.50", "C -1.14 1.17 -4.49", "C -2.37 -0.95 -4.49", "C 0.09 3.30 -4.46", "C 1.32 1.17 -4.50", "C -2.37 1.88 -4.46", "C -3.59 -0.24 -4.47", "C 3.77 -0.24 -4.47", "C -3.59 1.17 -4.46", "C -2.37 -2.37 -4.48", "C 1.32 -3.08 -4.47"]}}, "lone_adatom": {"binding_against_the_free_atom_eV": {"r²SCAN+rVV10": 0.86, "PBEsol": 0.96, "rev-vdW-DF2": 0.9}, "in_r²SCAN+rVV10": {"each_atom's_nearest_in_the_slab_ang": ["C 2.78, C 2.78, C 2.78, C 2.79, C 2.79, C 2.79"], "heights_over_the_clean_slab's_highest_atom_but_H_ang": [2.39], "largest_move_of_a_slab_atom_but_H_ang": 0.01, "bader_charge_e": 0.69, "atoms'_Hirshfeld_moments_muB": [0.0], "moment_of_the_cell_muB": 0.0, "work_function_eV": 2.61}}, "free_atom's_unpaired_electrons": {"r²SCAN+rVV10": 1.0, "PBEsol": 1.0, "rev-vdW-DF2": 1.0}, "clean_slab_in_r²SCAN+rVV10": {"work_function_eV": 4.27}, "other_runs": "Those of the lone adatom, the clean slab and the other references are in this pair's record of two atoms, and each smaller cluster's in its own.", "run_times": ["relaxations with a learned potential, and not DFT, 5 runs (56 atoms): 1 to 20 s each on one shared H100.", "search for a cluster's structures on the learned potential PET-MAD-S v1.6.0 (56 atoms): 392 s on 8 vCPUs (AMD EPYC).", "search for a cluster's structures on the learned potential PET-OMat-S v1.0.0 (56 atoms): 443 s on 8 vCPUs (AMD EPYC).", "r²SCAN+rVV10 points of a first look at a cluster, in the DFT code, 7 runs (56 atoms): 61 to 546 s each on 8 vCPUs (AMD EPYC, AMD EPYC 9755, Intel Xeon).", "r²SCAN+rVV10 points of a first look at a cluster (first steps chosen on PET-OMat-S v1.0.0, corrected to them), in the DFT code, 8 runs (56 atoms): 62 to 264 s each on 8 vCPUs (AMD EPYC, AMD EPYC 9755, Intel Xeon).", "r²SCAN+rVV10 points of a first look at a cluster (first steps chosen on PET-MAD-S v1.6.0, corrected to them), in the DFT code, 7 runs (56 atoms): 97 to 488 s each on 8 vCPUs (AMD EPYC, AMD EPYC 9755, Intel Xeon).", "r²SCAN+rVV10 points that relax a cluster, in the DFT code (56 atoms): 70 s on 8 vCPUs (Intel Xeon).", "r²SCAN+rVV10 points that relax a cluster (first steps chosen on PET-MAD-S v1.6.0, corrected to them), in the DFT code, 3 runs (56 atoms): 243 to 828 s each on 8 vCPUs (Intel Xeon).", "r²SCAN+rVV10 points that relax a cluster (first steps chosen on PET-OMat-S v1.0.0, corrected to them), in the DFT code, 3 runs (56 atoms): 101 to 270 s each on 8 vCPUs (AMD EPYC 9755, Intel Xeon).", "r²SCAN+rVV10 points that relax a cluster, with the search for lower states (first steps chosen on PET-MAD-S v1.6.0, corrected to them), in the DFT code, 2 runs (56 atoms): 361 to 484 s each on 16 vCPUs (AMD EPYC, AMD EPYC 9755).", "r²SCAN+rVV10 points that relax a cluster, with the search for lower states, in the DFT code (56 atoms): 832 s on 16 vCPUs (Intel Xeon).", "r²SCAN+rVV10 points that relax a cluster, with the search for lower states (first steps chosen on PET-OMat-S v1.0.0, corrected to them), in the DFT code (56 atoms): 577 s on 16 vCPUs (Intel Xeon).", "PBEsol points that relax a cluster, with the search for lower states (first steps chosen on PET-MAD-S v1.6.0, corrected to them), in the DFT code (56 atoms): 116 s on 16 vCPUs (AMD EPYC 9755).", "rev-vdW-DF2 points that relax a cluster, with the search for lower states (first steps chosen on PET-MAD-S v1.6.0, corrected to them), in the DFT code (56 atoms): 187 s on 16 vCPUs (AMD EPYC).", "r²SCAN+rVV10 single points of a cluster lifted off its slab, with the search for lower states, in the DFT code, 2 runs (6 atoms): 267 to 324 s each on 8 vCPUs (AMD EPYC 9755).", "PBEsol points that relax a cluster, with the search for lower states (first steps chosen on PET-OMat-S v1.0.0, corrected to them), in the DFT code (56 atoms): 200 s on 16 vCPUs (Intel Xeon).", "rev-vdW-DF2 points that relax a cluster, with the search for lower states (first steps chosen on PET-OMat-S v1.0.0, corrected to them), in the DFT code (56 atoms): 198 s on 16 vCPUs (AMD EPYC 9R45)."]}